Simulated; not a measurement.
{"property": "nucleation of a metal on a surface: a small cluster, flat against heaped", "metal": "Sb", "atoms": 2, "substrate": "Rh(111)", "series": ["Sb clusters on Rh(111), by the number of atoms", "Clusters of 2 atoms on Rh(111), by the metal", "Clusters of 2 Sb atoms, by the substrate"], "slab": "The slab was cut from the bulk crystal, and its lowest 32 atoms are held. Its cell has 64 atoms.", "method": "Plane-wave PAW DFT, with a dipole correction, a 3×3 k-mesh and 0.15 eV of Gaussian smearing, from which the energies are extrapolated to none. PBEsol (cutoff 420 eV) chose the structures. r²SCAN+rVV10 (450 eV) and RPBE (420 eV) relaxed those again wherever they give a value, with no wider search. Each of these has its own lattice constant. In the DFT code each final energy had a search for lower electronic states with collinear spins, which doesn't try every magnetic order. There is no spin–orbit, zero-point or thermal term, and no vibrations were calculated. The free atom is in each method's lowest state, which needn't be the real atom's.", "search": "The learned potentials PET-MAD-S v1.6.0 and PET-OMat-S v1.0.0 (with D3) relaxed 200 random, grown and altered starts, and any that split or came within 4.3 Å of its periodic image was dropped. PBEsol at 420 eV on a 2×2 k-mesh shifted off Γ began to relax 8 of their low structures, and went on with 5, of which 4 had the full settings. A potential also chose some of the relaxations' steps, but every structure here ends on DFT's own forces (at most 0.06 eV/Å, or 0.08 in the other relaxed methods).", "definitions": "A cluster is heaped if an atom sits on top of others, or stands over 1.2 Å above one and clearly further from the slab, so an upright one counts. Any other is called flat, and can be tilted, puckered or even three-dimensional. Either may be a saddle. One under which a bond of the slab has parted counts apart, as reacted. Reactions, alloying and defects weren't searched for. But for their difference, the energies are of the lower of flat and heaped, and a positive binding is a gain.", "known_errors": "This method missed our own marks against measurements. In r²SCAN+rVV10, dimers' binding on metals had a median error of 47% (0.09 eV; always guessing the measured median gives 34%), too strong in 6 of 14, with the right sign in 10 of 11 changes over 0.1 eV. Lone atoms' binding, nearly all on metals, had a median error of 26% (0.53 eV; always guessing the measured median gives 15%), too strong in 21 of 26, with the right sign in 48 of 62 changes over 0.1 eV. Whether the flat cluster of six is the lower gave the observed wetting in 50 of 59 pairs, and wrongly said 'wets' in 9 and 'does not wet' in 0, while guessing that metals alone are wetted gets 50. No nitride, silica or passivated face was among these. A search of twice the effort from another seed, on 25 random pairs of this sort, ended over 0.1 eV lower for 8 of 129 structures and as much higher for 1 (by at most 1.2 eV, or 11% of that one's binding against free atoms). It found 6 forms that the first hadn't, and missed 3. With a denser mesh (and a metal one layer thicker) or a wider sheet, the binding per atom of 12 clusters of four against free atoms moved by at most 0.09 eV (2%). Heaped less flat moved by at most 0.11 eV (10% of its mean size), but for one case whose new search missed the lowest heap, by 2.0 eV.", "doubts": ["Some of these results are doubtful; see the notes after them."], "energies_eV": {"heaped less flat, for the whole cluster (positive if flat is lower)": {"PBEsol": 3.85, "r²SCAN+rVV10": 3.76, "RPBE": 3.25}, "binding per atom, against lone adatoms": {"PBEsol": 0.01, "r²SCAN+rVV10": 0.0, "RPBE": -0.01}, "binding of the last atom, against a lone adatom": {"PBEsol": 0.02, "r²SCAN+rVV10": -0.01, "RPBE": -0.02}, "binding per atom, against free atoms": {"PBEsol": 5.01, "r²SCAN+rVV10": 4.77, "RPBE": 3.97}}, "agreement_on_the_sign": {"heaped less flat, for the whole cluster (positive if flat is lower)": "all 3 methods agree", "binding per atom, against lone adatoms": "too close to tell, as a value is within 0.04 eV of zero"}, "structures_in_PBEsol": {"surface_cell_ang": [[10.69, 0.0], [5.35, 9.26]], "flat": {"shape": "a line", "raised_atoms": 0, "distances_between_neighbours_ang": [3.4], "each_atom's_nearest_in_the_slab_ang": ["Rh 2.55, Rh 2.55, Rh 2.63", "Rh 2.56, Rh 2.56, Rh 2.61"], "heights_over_the_clean_slab's_highest_atom_but_H_ang": [2.09, 2.1], "largest_move_of_a_slab_atom_but_H_ang": 0.1, "bader_charge_e": 0.88, "atoms'_Hirshfeld_moments_muB": [0.0, 0.0], "moment_of_the_cell_muB": 0.0, "work_function_eV": 4.81, "binding_within_the_cluster_lifted_off_and_frozen_eV": 1.35, "binding_of_that_frozen_cluster_to_the_slab_eV": 8.67, "distance_to_its_periodic_image_ang": 7.9, "atoms_from_its_middle_ang": ["Sb 0.00 1.70 -0.01", "Sb 0.00 -1.70 0.01"], "nearest_slab_atoms_ang": ["Rh -1.39 2.33 -2.05", "Rh 1.39 2.33 -2.05", "Rh 1.38 -2.35 -2.05", "Rh -1.38 -2.35 -2.05", "Rh 0.00 -0.02 -2.00"]}, "heaped": {"shape": "a line", "raised_atoms": 1, "distances_between_neighbours_ang": [2.6], "each_atom's_nearest_in_the_slab_ang": ["Rh 2.58, Rh 2.58, Rh 2.58", "Rh 4.88"], "heights_over_the_clean_slab's_highest_atom_but_H_ang": [2.07, 4.67], "largest_move_of_a_slab_atom_but_H_ang": 0.08, "bader_charge_e": 0.35, "atoms'_Hirshfeld_moments_muB": [0.0, 0.9], "moment_of_the_cell_muB": 1.1, "work_function_eV": 4.8, "binding_within_the_cluster_lifted_off_and_frozen_eV": 3.4, "binding_of_that_frozen_cluster_to_the_slab_eV": 2.77, "distance_to_its_periodic_image_ang": 10.7, "atoms_from_its_middle_ang": ["Sb 0.02 -0.01 -1.30", "Sb -0.02 0.01 1.30"], "nearest_slab_atoms_ang": ["Rh 0.02 -1.62 -3.32", "Rh 1.41 0.79 -3.32", "Rh -1.37 0.79 -3.32"]}}, "lone_adatom": {"binding_against_the_free_atom_eV": {"PBEsol": 5.0, "r²SCAN+rVV10": 4.77, "RPBE": 3.98}, "in_PBEsol": {"each_atom's_nearest_in_the_slab_ang": ["Rh 2.56, Rh 2.56, Rh 2.56"], "heights_over_the_clean_slab's_highest_atom_but_H_ang": [2.05], "largest_move_of_a_slab_atom_but_H_ang": 0.08, "bader_charge_e": 0.47, "atoms'_Hirshfeld_moments_muB": [0.0], "moment_of_the_cell_muB": 0.0, "work_function_eV": 5.01}}, "free_atom's_unpaired_electrons": {"PBEsol": 3.0, "r²SCAN+rVV10": 3.0, "RPBE": 3.0}, "clean_slab_in_PBEsol": {"work_function_eV": 5.29}, "notes_on_the_results": {"doubts": ["The clean slab is magnetic in r²SCAN+rVV10, which may be an artefact, and the energies there include whatever of that magnetism the metal quenches."]}, "run_times": ["search for a cluster's structures on the learned potential PET-MAD-S v1.6.0, 2 runs (65 to 66 atoms): 143 to 252 s each on 8 vCPUs (AMD EPYC).", "search for a cluster's structures on the learned potential PET-OMat-S v1.0.0, 2 runs (65 to 66 atoms): 60 to 174 s each on 8 vCPUs (AMD EPYC).", "PBEsol points of a first look at a cluster (first steps chosen on PET-MAD-S v1.6.0, corrected to them), in the DFT code, 7 runs (65 to 66 atoms): 16 to 21 s each on one H100.", "PBEsol points of a first look at a cluster (first steps chosen on PET-OMat-S v1.0.0, corrected to them), in the DFT code, 3 runs (66 atoms): 16 to 19 s each on one H100.", "PBEsol points that relax a cluster, with the search for lower states (first steps chosen on PET-MAD-S v1.6.0, corrected to them), in the DFT code, 6 runs (65 to 66 atoms): 26 to 70 s each on one H100.", "r²SCAN+rVV10 points that relax a cluster, with the search for lower states (first steps chosen on PET-MAD-S v1.6.0, corrected to them), in the DFT code, 3 runs (65 to 66 atoms): 39 to 44 s each on one H100.", "RPBE points that relax a cluster, with the search for lower states (first steps chosen on PET-MAD-S v1.6.0, corrected to them), in the DFT code, 3 runs (65 to 66 atoms): 27 to 32 s each on one H100.", "PBEsol single points of a cluster lifted off its slab, with the search for lower states, in the DFT code, 2 runs (2 atoms): 9 s each on one H100.", "r²SCAN+rVV10 relaxation of a bulk metal in the DFT code (1 atoms): 9 s on 8 vCPUs (AMD EPYC).", "r²SCAN+rVV10 relaxation of a clean slab (64 atoms): 2,355 s on 16 vCPUs (Intel Xeon).", "PBEsol relaxation of a bulk metal in the DFT code (1 atoms): 8 s on 8 vCPUs (AMD EPYC).", "PBEsol relaxation of a clean slab, 2 runs (64 atoms): 54 to 600 s each on 16 vCPUs (AMD EPYC, Intel Xeon).", "test of whether clusters break a slab's bonds, on the learned potential PET-MAD-S v1.6.0 (68 atoms): 137 s on 4 vCPUs (AMD EPYC).", "test of whether clusters break a slab's bonds, on the learned potential PET-OMat-S v1.0.0 (68 atoms): 80 s on 4 vCPUs (AMD EPYC).", "RPBE relaxation of a bulk metal in the DFT code (1 atoms): 8 s on 8 vCPUs (AMD EPYC).", "RPBE relaxation of a clean slab, 2 runs (64 atoms): 99 to 563 s each on 16 vCPUs (Intel Xeon).", "PBEsol single point of a clean slab, with the search for lower states, in the DFT code (64 atoms): 215 s on 16 vCPUs (AMD EPYC).", "PBEsol states of a free atom in the DFT code (1 atoms): 12 s on 8 vCPUs (AMD EPYC).", "r²SCAN+rVV10 single point of a clean slab, with the search for lower states, in the DFT code (64 atoms): 660 s on 16 vCPUs (Intel Xeon).", "r²SCAN+rVV10 states of a free atom in the DFT code (1 atoms): 40 s on 8 vCPUs (AMD EPYC).", "RPBE single point of a clean slab, with the search for lower states, in the DFT code (64 atoms): 934 s on 16 vCPUs (Intel Xeon).", "RPBE states of a free atom in the DFT code (1 atoms): 14 s on 8 vCPUs (AMD EPYC)."]}